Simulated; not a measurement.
{"material": "LiSr2Si3", "space_group": "Fddd (70)", "method": "Plane-wave PAW DFT, on a perfect, fully ordered crystal, which may really be disordered, or stable only at another pressure or temperature. The main method, r²SCAN, relaxed it at 0 K within its space group, and searched its primitive cell for a lower electronic or magnetic state.", "no_result": "In r²SCAN it has a gap, of 0.0039 eV on its k-mesh, and no Fermi surface was found, so no Hall coefficient was calculated.", "structure_in_r²SCAN": {"conventional_cell": {"lengths_A": [8.5225, 14.8121, 18.2452], "angles_deg": [90.0, 90.0, 90.0]}, "primitive_vectors_A": [[0.0, 7.4061, 9.1226], [4.2613, 0.0, 9.1226], [4.2613, 7.4061, 0.0]], "fractional_sites": [["Li", 0.9171, 0.5829, 0.9171], ["Li", 0.5829, 0.9171, 0.5829], ["Li", 0.3329, 0.6671, 0.3329], ["Li", 0.6671, 0.3329, 0.6671], ["Sr", 0.6259, 0.6259, 0.8741], ["Sr", 0.8741, 0.8741, 0.6259], ["Sr", 0.6241, 0.6241, 0.3759], ["Sr", 0.3759, 0.3759, 0.6241], ["Sr", 0.1255, 0.1255, 0.3745], ["Sr", 0.3745, 0.3745, 0.1255], ["Sr", 0.1245, 0.1245, 0.8755], ["Sr", 0.8755, 0.8755, 0.1245], ["Si", 0.0891, 0.4109, 0.0891], ["Si", 0.4109, 0.0891, 0.4109], ["Si", 0.1609, 0.8391, 0.1609], ["Si", 0.8391, 0.1609, 0.8391], ["Si", 0.6824, 0.3236, 0.1573], ["Si", 0.3236, 0.6824, 0.8367], ["Si", 0.1573, 0.8367, 0.6824], ["Si", 0.8367, 0.1573, 0.3236], ["Si", 0.5676, 0.9264, 0.0927], ["Si", 0.9264, 0.5676, 0.4133], ["Si", 0.0927, 0.4133, 0.5676], ["Si", 0.4133, 0.0927, 0.9264]]}, "run_times": ["r²SCAN relaxation of the crystal, with a search for lower electronic states, in the DFT code (24 atoms): 704 s on 32 vCPUs (Intel Xeon).", "r²SCAN Fermi sheets at 0 K, with their orbits in a magnetic field, in the DFT code (24 atoms): 153 s on 16 vCPUs (Intel Xeon)."]}